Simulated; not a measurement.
{"formula": "FeTc2O8", "space_group": "C2/m", "property": "magnetocrystalline anisotropy and orbital moments", "method": {"name": "r²SCAN with spin–orbit coupling, by second variation with a local stand-in for r²SCAN's exchange–correlation kernel in the spins' response", "program": "dft", "known_error": "On 20 ferromagnetic metals in our tests, given their measured structures and orders, it had the measured easy direction for 15 and the anisotropy constant within a factor of two for 10, but another order can reverse its sign."}, "notes": ["These values belong to the calculated collinear order, which may well not be the real one, and another order would have others.", "The finest k-mesh has 2,048 points, with 94 empty bands and a smearing of 0.1 eV.", "An element's sites are numbered as they come in the structure.", "The remaining notes are on the crystal's structure and ground state.", "Without a U, r²SCAN+rVV10 can turn an insulating oxide or halide with moments into a metal.", "r²SCAN+rVV10 can give a metal moments that are too large, or that the real one lacks, and can choose the wrong order."], "caution": "The crystal's structure or ground state is in some doubt; see the notes after the results.", "structure": {"cell": {"a": 9.575, "b": 5.698, "c": 5.718, "beta": 90.49}, "sites": [["Fe", "2a", 0, 0, 0], ["Tc", "4i", 0.3252, 0, 0.2945], ["O", "4i", 0.1456, 0, 0.2502], ["O", "4i", 0.3564, 0, 0.5861], ["O", "8j", 0.1053, 0.2511, 0.8343]], "relaxed_in": "r²SCAN+rVV10", "starting_structure": "a guess, made by putting other elements into another crystal's structure, and relaxing or resizing it with learned potentials"}, "values": {"anisotropy_constant_MJ_per_m3": null}, "ground_state": {"method": "r²SCAN+rVV10", "program": "dft", "energy_above_hull_meV_per_atom": 0, "magnetic_order": "ferromagnetic", "kind_of_order_is_decided_in_this_method": false}, "notes_on_the_results": {"notes": ["None of the figures below is given as a value, since it is an oxide or a halide that comes out as a metal, which is often false and then spoils the anisotropy.", "Spin–orbit coupling is added to the collinear state by second variation. In r²SCAN the spin moments within atomic spheres are Fe 3.59, Tc −0.06, O3 0.06, O1 0.04 μB. The net spin moment gives μ₀M = 0.30 T.", "The easiest direction comes out as [0.31 0 1]. Spins along b cost 1.20 meV per magnetic atom more, and along [1 0 −0.85], the hardest, 1.35. The barrier between the first two is K = 1.23 MJ/m³, to within about 0.04 from the k-points and their smearing.", "Orbital moments within atomic spheres, in second variation, with the spins along [0.31 0 1] and then along b, and positive where parallel to the atom's spin: Fe 0.062 and 0.049; Tc −0.010 and −0.008 μB.", "The remaining notes are on the crystal's structure and ground state.", "The crystal's relaxation moved far from the starting structure.", "The crystal's relaxation began in space group P-3m1 with 11 atoms in the primitive cell, and didn't keep that symmetry.", "The magnetic order is undecided, since the lowest states are too close to rank with confidence.", "The ground state's Fermi level lies about 0.6 eV above a gap of about 1.3 eV, with 1 electron between them for every 11 atoms."]}, "run_times": {"this_property": ["r²SCAN single point with force-theorem magnetic anisotropy, 2 runs (11 atoms, 256 k-points, spin-polarised): 24 s and 77 s (2,048-point k-mesh for the non-self-consistent bands) on 16 vCPUs (AMD EPYC).", "pymatgen, Ewald sums of magnetic dipoles: 1 s on 4 vCPUs (Intel Xeon).", "Together these used 27 vCPU-minutes."]}}